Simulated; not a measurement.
{"material": "P4₂/mnm TaO₂(100) on Pnma Ca₂SiO₄(010)", "family": "metals on semiconductors and insulators", "design": {"substrate": "Ca2SiO4", "film": "TaO2", "fit": 1}, "method": "One abrupt interface between two stoichiometric slabs in vacuum, at 0 K, with the film strained to the substrate. Indices are on the axes of each space group's standard setting. Each crystal was relaxed beforehand in r²SCAN+rVV10 in VASP. The learned potential PET-MAD ranked its faces and endings, and with D3 chose the arrangement, and but for magnetic metals and some other magnets set the film's thinning and inner displacements and each slab's far face, which DFT holds as they are. r²SCAN+rVV10 in our DFT code (PAW, 480 eV, dipole correction) relaxed up to 6 Å on each side of the interface, and the same atoms of each slab alone, for up to three pairs of endings. The values are those of the pair with the highest work of separation less the cost of its two cuts, which is the potential's less what the bare slabs gain in DFT. Band edges are those of the unstrained bulk crystals in HSE06, plus any spin–orbit shift from r²SCAN in VASP, lined up by the atoms' potentials in each slab's middle, and followed to the interface along any field there.", "check_against_measurements": {"summary": "The barriers were compared with published measurements on 249 pairs, whatever face was measured and with a pair's two barriers related by its measured gap, and were 0.45 eV off for electrons and 0.53 for holes (root mean square), with the largest misses on wide gaps. Their differences between two substrates under one metal beat predicting none, though for electrons only narrowly without the gaps of over 5 eV, but those between two metals on one substrate didn't: they were 0.44 eV off against 0.38, though 70% of those measured at 0.2 eV or more had the right sign. The works were compared with those of 62 pairs, mostly from liquid drops on ceramics or glass and then raised by 28% (the median by which the solid metals' calculated surface energies exceed their liquids' measured surface tensions), and were 0.76 J/m² too high on average, most of all on nitrides, SiC and diamond, and their differences were worse than predicting none (1.04 against 0.54 J/m²). The dipole is unchecked. Where two metals' barriers were calculated to differ by 0.65 eV or more, the measured difference was typically a third of that, so a ranking of metals is the calculation's, and may not hold in real contacts. The 25 electron barriers that were calculated at 0.6 eV or less, with 1.5 eV or more for holes, were 0.5 eV too low on average. About a fifth of the library was added after this comparison: most of its magnets, ordered alloys and semimetals, every crystal of over 24 atoms, and those with Pr, Nd or a noble gas. Eleven electron barriers with those metals, seven of them Cr's, were then 0.77 eV off, or 0.43 without Cr on BN, which was 2.2 eV too low. Three more were stopped unfinished.", "properties": {"electron barrier": {"bar": "missed, with an error in a change of substrate of 0.63 eV, against a bar of 0.40 and 1.31 for predicting no change", "least_change_taken_as_resolved": "0.65 eV"}, "hole barrier": {"bar": "missed, with an error in a change of substrate of 0.80 eV, against a bar of 0.40 and 1.71 for predicting no change", "least_change_taken_as_resolved": "0.8 eV"}}, "failed": {"a barrier's change between two metals on one substrate": "an error of 0.44 eV, against a bar of 0.40 and 0.38 for predicting no change", "work of separation": "an error in a change of 1.04 J/m², against a bar of 0.45 and 0.54 for predicting no change"}}, "known_limit": "Against measurements of liquid metals on crystals with a gap, this method's works of separation did worse than predicting no change. They are those of ideal, clean faces, and can be many times the measured ones, above all on diamond, SiC and nitrides.", "warnings": ["Only those faces of Ca₂SiO₄ that have small cells were tried, so it may have one of lower energy.", "Nothing tests how far the two crystals would react in time, or whether this interface could be grown. Other faces, endings or oxygen contents can give very different values."], "caution": "Some of these results are doubtful; see the notes after them.", "substrate": {"formula": "Ca2SiO4", "space_group": "Pnma", "lattice_lengths_A": [11.174, 6.745, 5.072], "face": "(010)", "cells_in_the_ending": 1, "outer_planes_before_relaxing": "Ca, O₂ at 0.4 Å, Ca₂Si₂O₄ at 1.7 Å (the cut goes through a plane of Ca₂, and leaves it partly filled, with Ca)", "on_the_relaxed_bare_face": "each element's outermost atom lies at a depth of 0.0 Å for Ca, 0.0 Å for O and 1.4 Å for Si", "hse06_gap_eV": 5.93, "r2scan_rvv10_gap_without_spin_orbit_coupling_eV": 4.7, "spin_orbit_coupling_included": false, "bare_ionisation_energy_eV": 6.4, "bare_electron_affinity_eV": 0.47}, "film": {"formula": "TaO2", "space_group": "P4_2/mnm", "lattice_lengths_A": [4.948, 4.948, 2.853], "face": "(100)", "cells_in_the_ending": 1, "outer_planes_before_relaxing": "O, Ta at 1.1 Å, O at 2.1 Å, O at 2.5 Å", "on_the_relaxed_bare_face": "each element's outermost atom lies at a depth of 0.0 Å for O and 1.4 Å for Ta", "note": "The lattice lengths are the unstrained crystal's, and the bare levels the strained film's.", "bare_work_function_eV": 4.91}, "fit": "4 cells of TaO₂(100) on 1 of Ca₂SiO₄(010), with [010] along [001], in 56.7 Å² and 144 atoms; the film is strained by +2.5% and −2.1% in the plane and −0.7% along its normal", "values": {"electron_barrier_eV": 1.76, "hole_barrier_eV": 4.17, "work_of_separation_J_per_m2": 1.87, "shortest_distance_across_A": 2.05, "interface_dipole_eV": 2.68}, "standard_errors": {}, "definitions": {"electron_barrier_eV": "The substrate's conduction edge less the Fermi level.", "hole_barrier_eV": "The Fermi level less the substrate's valence edge.", "work_of_separation_J_per_m2": "The energy to part the interface into two relaxed slabs, with the film still strained.", "shortest_distance_across_A": "The shortest distance between an atom of the substrate and one of the film.", "interface_dipole_eV": "How far joining raises the film's levels against the substrate's, from where a common vacuum level puts them."}, "search": ["the learned potential PET-MAD, with D3's dispersion, relaxed 32 placings, and has a work of separation of 1.74 J/m² for this one", "Ca₂SiO₄ ends, before relaxing and in one cell of its face, in Ca, O₂ at 0.4 Å, Ca₂Si₂O₄ at 1.7 Å (the cut goes through a plane of Ca₂, and leaves it partly filled, with Ca)", "TaO₂ ends, before relaxing and in one cell of its face, in O, Ta at 1.1 Å, O at 2.1 Å, O at 2.5 Å"], "other_endings": [], "bonding": "shortest distance across 2.05 Å (Ta–O, the film's atom first); contacts within 1.17 times their covalent radii and 0.7 Å of both atoms' shortest: Ta–O 5.3 per nm² at 2.05–2.19 Å, O–Ca 10.6 per nm² at 2.18–2.67 Å", "structure": {"cell_A": [[5.072, 0.0, 0.0], [0.0, 11.174, 0.0], [0.0, 0.0, 46.08]], "symbols": "Ca O O Ca Ca Si Si O O O O O O Ca Ca O O Ca Ca Si Si O O O O O O Ca Ca O O Ca Ca Si Si O O O O O O Ca Ca O O Ca Ca Si Si O O O O O O Ca Ca O O Ca Ca Si Si O O O O O O Ca Ca O O Ca Ca Si Si O O O O O O Ca O Ta O O Ta O O Ta O O Ta O O Ta O O Ta O O Ta O O Ta O O Ta O O Ta O O Ta O O Ta O O Ta O O Ta O O Ta O O Ta O O Ta O O Ta O O Ta O O Ta O", "substrate_atoms": 84, "positions_from_the_learned_potential_A": [[4.86, 10.66, 6.98], [4.6, 8.24, 7.48], [3.61, 1.5, 7.0], [4.94, 3.19, 8.36], [2.58, 8.6, 8.76], [2.82, 1.03, 8.34], [4.88, 6.88, 8.42], [4.28, 5.37, 8.13], [3.41, 10.69, 8.58], [1.18, 0.95, 8.25], [1.39, 6.76, 8.63], [3.42, 1.92, 9.59], [4.05, 7.29, 9.83], [2.63, 5.45, 9.88], [5.04, 0.12, 10.14], [1.41, 9.44, 10.48], [0.97, 3.67, 10.41], [5.06, 7.98, 11.75], [2.58, 2.48, 11.78], [2.15, 10.13, 11.77], [0.38, 4.49, 11.72], [1.09, 5.97, 11.69], [1.51, 0.48, 11.79], [3.77, 10.17, 11.74], [3.83, 4.51, 11.74], [1.03, 3.77, 13.06], [1.51, 9.35, 13.06], [0.0, 0.0, 13.43], [2.54, 5.59, 13.43], [4.04, 7.41, 13.8], [3.56, 1.82, 13.8], [0.05, 3.14, 15.12], [2.48, 8.72, 15.12], [2.9, 1.08, 15.12], [4.71, 6.67, 15.12], [4.05, 5.15, 15.12], [3.56, 10.74, 15.12], [1.28, 1.04, 15.12], [1.26, 6.63, 15.12], [3.56, 1.82, 16.43], [4.04, 7.41, 16.43], [2.54, 5.59, 16.8], [0.0, 0.0, 16.8], [1.51, 9.35, 17.18], [1.03, 3.77, 17.18], [5.02, 8.04, 18.49], [2.59, 2.45, 18.49], [2.17, 10.09, 18.49], [0.37, 4.51, 18.49], [1.03, 6.02, 18.49], [1.51, 0.44, 18.49], [3.8, 10.13, 18.49], [3.81, 4.55, 18.49], [1.03, 3.77, 19.8], [1.51, 9.35, 19.8], [0.0, 0.0, 20.18], [2.54, 5.59, 20.18], [4.04, 7.41, 20.55], [3.56, 1.82, 20.55], [0.07, 3.09, 21.77], [2.49, 8.77, 21.87], [2.91, 1.08, 21.87], [4.72, 6.67, 21.83], [4.14, 5.12, 21.78], [3.6, 10.76, 21.91], [1.29, 1.01, 21.9], [1.27, 6.67, 21.86], [3.53, 1.83, 23.21], [4.0, 7.34, 23.15], [2.57, 5.43, 23.36], [5.04, 0.09, 23.69], [1.34, 9.51, 24.08], [1.14, 3.61, 23.82], [4.98, 8.09, 25.05], [2.76, 2.41, 25.28], [2.18, 9.91, 25.45], [0.43, 4.47, 25.0], [1.08, 5.97, 24.99], [1.5, 0.13, 26.1], [3.68, 10.09, 24.97], [3.89, 4.48, 24.96], [1.13, 3.75, 26.36], [1.89, 8.64, 26.51], [2.74, 6.13, 26.56], [0.51, 1.59, 39.1], [0.2, 0.2, 37.79], [4.02, 1.59, 36.99], [1.63, 0.19, 36.54], [2.73, 1.58, 35.4], [3.88, 0.19, 34.4], [1.29, 1.59, 34.07], [0.21, 0.19, 32.96], [4.13, 1.57, 31.92], [1.66, 0.16, 31.49], [2.76, 1.58, 30.43], [3.92, 0.21, 29.35], [1.37, 1.67, 28.8], [0.22, 0.22, 27.82], [4.41, 1.72, 26.97], [0.51, 4.39, 39.1], [0.2, 2.99, 37.79], [4.02, 4.38, 36.99], [1.63, 2.98, 36.54], [2.73, 4.38, 35.4], [3.88, 2.98, 34.4], [1.29, 4.38, 34.07], [0.21, 2.99, 32.96], [4.07, 4.37, 32.09], [1.53, 2.87, 31.53], [2.76, 4.19, 30.65], [4.0, 2.99, 29.58], [1.52, 4.33, 29.11], [0.21, 3.22, 28.07], [3.97, 4.63, 27.57], [0.51, 7.18, 39.1], [0.2, 5.78, 37.79], [4.02, 7.18, 36.99], [1.63, 5.77, 36.54], [2.73, 7.17, 35.4], [3.88, 5.77, 34.4], [1.29, 7.18, 34.07], [0.21, 5.78, 32.96], [4.09, 7.21, 32.03], [1.58, 5.82, 31.42], [2.75, 7.32, 30.51], [3.96, 5.74, 30.0], [1.94, 6.85, 28.66], [0.17, 5.78, 28.66], [4.81, 7.06, 27.2], [0.51, 9.97, 39.1], [0.2, 8.58, 37.79], [4.02, 9.97, 36.99], [1.63, 8.57, 36.54], [2.73, 9.96, 35.4], [3.88, 8.57, 34.4], [1.29, 9.97, 34.07], [0.21, 8.57, 32.96], [4.17, 9.98, 31.91], [1.64, 8.62, 31.6], [2.82, 9.92, 30.42], [4.2, 8.51, 29.58], [1.46, 10.24, 28.94], [0.7, 8.48, 28.31], [4.63, 9.75, 27.29]], "relaxed_positions_A": [[4.86, 10.66, 6.98], [4.6, 8.24, 7.48], [3.61, 1.5, 7.0], [4.94, 3.19, 8.36], [2.58, 8.6, 8.76], [2.82, 1.03, 8.34], [4.88, 6.88, 8.42], [4.28, 5.37, 8.13], [3.41, 10.69, 8.58], [1.18, 0.95, 8.25], [1.39, 6.76, 8.63], [3.42, 1.92, 9.59], [4.05, 7.29, 9.83], [2.63, 5.45, 9.88], [5.04, 0.12, 10.14], [1.41, 9.44, 10.48], [0.97, 3.67, 10.41], [5.06, 7.98, 11.75], [2.58, 2.48, 11.78], [2.15, 10.13, 11.77], [0.38, 4.49, 11.72], [1.09, 5.97, 11.69], [1.51, 0.48, 11.79], [3.77, 10.17, 11.74], [3.83, 4.51, 11.74], [1.03, 3.77, 13.06], [1.51, 9.35, 13.06], [0.0, 0.0, 13.43], [2.54, 5.59, 13.43], [4.04, 7.41, 13.8], [3.56, 1.82, 13.8], [0.05, 3.14, 15.12], [2.48, 8.72, 15.12], [2.9, 1.08, 15.12], [4.71, 6.67, 15.12], [4.05, 5.15, 15.12], [3.56, 10.74, 15.12], [1.28, 1.04, 15.12], [1.26, 6.63, 15.12], [3.56, 1.82, 16.43], [4.04, 7.41, 16.43], [2.54, 5.59, 16.8], [0.0, 0.0, 16.8], [1.51, 9.35, 17.18], [1.03, 3.77, 17.18], [5.02, 8.04, 18.49], [2.59, 2.45, 18.49], [2.17, 10.09, 18.49], [0.37, 4.51, 18.49], [1.03, 6.02, 18.49], [1.51, 0.44, 18.49], [3.8, 10.13, 18.49], [3.81, 4.55, 18.49], [1.03, 3.77, 19.8], [1.51, 9.35, 19.8], [0.0, 0.0, 20.18], [2.54, 5.59, 20.18], [4.04, 7.41, 20.55], [3.56, 1.82, 20.55], [0.07, 3.07, 21.8], [2.49, 8.77, 21.93], [2.91, 1.06, 21.88], [4.72, 6.65, 21.82], [4.13, 5.1, 21.75], [3.62, 10.75, 21.9], [1.29, 1.0, 21.89], [1.27, 6.66, 21.83], [3.53, 1.83, 23.2], [3.99, 7.31, 23.13], [2.57, 5.42, 23.34], [5.06, 0.11, 23.75], [1.32, 9.45, 24.03], [1.12, 3.59, 23.84], [4.95, 8.07, 25.05], [2.74, 2.43, 25.31], [2.18, 9.85, 25.38], [0.41, 4.49, 25.0], [1.07, 5.98, 24.93], [1.51, 0.08, 26.01], [3.67, 10.02, 24.88], [3.88, 4.51, 24.93], [1.09, 3.84, 26.4], [1.92, 8.59, 26.47], [2.68, 6.07, 26.55], [0.52, 1.51, 39.03], [0.21, 0.12, 37.72], [4.03, 1.51, 36.93], [1.64, 0.11, 36.47], [2.74, 1.51, 35.34], [3.88, 0.11, 34.34], [1.3, 1.51, 34.0], [0.22, 0.12, 32.9], [4.14, 1.47, 31.81], [1.67, 0.05, 31.45], [2.75, 1.46, 30.39], [3.95, 0.13, 29.23], [1.38, 1.57, 28.73], [0.19, 0.16, 27.75], [4.4, 1.63, 26.79], [0.52, 4.31, 39.03], [0.21, 2.91, 37.72], [4.03, 4.31, 36.93], [1.64, 2.9, 36.47], [2.74, 4.3, 35.34], [3.88, 2.9, 34.34], [1.3, 4.31, 34.0], [0.22, 2.91, 32.9], [4.01, 4.29, 32.07], [1.56, 2.63, 31.51], [2.69, 4.13, 30.64], [3.95, 2.94, 29.55], [1.39, 4.22, 29.15], [0.14, 3.07, 28.04], [3.81, 4.47, 27.51], [0.52, 7.1, 39.03], [0.21, 5.71, 37.72], [4.03, 7.1, 36.93], [1.64, 5.7, 36.47], [2.74, 7.09, 35.34], [3.88, 5.7, 34.34], [1.3, 7.1, 34.0], [0.22, 5.7, 32.9], [4.1, 7.14, 31.95], [1.57, 5.8, 31.41], [2.76, 7.26, 30.45], [3.91, 5.64, 29.91], [1.78, 6.75, 28.66], [0.04, 5.58, 28.51], [4.79, 6.98, 27.15], [0.52, 9.9, 39.03], [0.21, 8.5, 37.72], [4.03, 9.89, 36.93], [1.64, 8.49, 36.47], [2.74, 9.89, 35.34], [3.88, 8.49, 34.34], [1.3, 9.89, 34.0], [0.22, 8.5, 32.9], [4.2, 9.9, 31.82], [1.62, 8.55, 31.55], [2.82, 9.8, 30.35], [4.27, 8.39, 29.48], [1.46, 10.19, 28.84], [0.75, 8.44, 28.27], [4.68, 9.67, 27.17]], "largest_force_eV_per_A": 0.116}, "notes_on_the_results": {"warnings": ["Ca₂SiO₄'s bare levels, and so the dipole, are those of its partly filled plane, and may be far from a real surface's. So may the line-up, where the crystals hardly bond."]}, "run_times": ["structure search with the learned potential PET-MAD and D3 (144 atoms): 511 s on 16 vCPUs (AMD EPYC).", "r²SCAN+rVV10 potentials and edges of a bulk crystal in our DFT code (28 atoms): 15 s on 16 vCPUs (AMD EPYC).", "HSE06 band edges of a bulk crystal in our DFT code (28 atoms): 21 s on 60 vCPUs (AMD EPYC).", "r²SCAN+rVV10 relaxation of a slab in our DFT code, 3 runs (60 to 144 atoms): 66 to 878 s each on 16 vCPUs (AMD EPYC).", "r²SCAN+rVV10 single point of a slab in our DFT code, 3 runs (60 to 144 atoms): 60 to 407 s each on 16 vCPUs (AMD EPYC, Intel Xeon)."]}